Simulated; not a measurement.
{"formula": "TeSO4", "space_group": "Ima2", "property": "a calculation that gave no result", "of": {"calculation": "band gap's change with temperature"}, "method": {"name": "the non-adiabatic theory of Allen, Heine and Cardona, with r²SCAN's electrons and harmonic phonons from displaced atoms in a supercell", "program": "VASP 6.6.1, and our DFT code for the ground state and the response to a field"}, "notes": ["The remaining notes are on the crystal's structure and ground state.", "The gap in r²SCAN is typically 20 to 30% too narrow, by our tests.", "With spin–orbit coupling a gap in r²SCAN is usually too narrow, so it needn't be nearer the real one than the gap without."], "structure": {"cell": {"a": 6.582, "b": 12.259, "c": 4.478}, "sites": [["Te", "4b", 0.25, 0.1373, 0], ["S", "4b", 0.25, 0.6253, 0.2722], ["O", "4b", 0.25, 0.2012, 0.6138], ["O", "4b", 0.25, 0.5056, 0.1798], ["O", "8c", 0.072, 0.636, 0.5011]], "relaxed_in": "r²SCAN", "starting_structure": "a guess, made by putting other elements into another crystal's structure, and relaxing or resizing it with learned potentials"}, "ground_state": {"method": "r²SCAN", "program": "our DFT code", "energy_above_hull_meV_per_atom": 92, "magnetic_order": "none"}, "notes_on_the_results": {"notes": ["In r²SCAN it has an imaginary phonon, of 2i meV, away from Γ, so there are no harmonic vibrations to average over. So soft a mode depends on the functional and the meshes, and needn't mean that the crystal distorts. That phonon's wave vector is (0, 1, 0), in the reciprocal axes of the cell that is given."]}, "run_times": {"this_calculation": ["Our DFT code, r²SCAN single point (12 atoms, 48 k-points): 7 s on 4 vCPUs (Intel Xeon).", "Our DFT code, r²SCAN DFPT permittivity and Born charges with their ground state (12 atoms, 48 k-points, 324-point k-mesh for the density and further k-points of its own for the field's response): 30 s on 16 vCPUs (Intel Xeon).", "The learned potential PET-OMAD, relaxation, and quasi-harmonic phonons in supercells (12-atom unit cell): 1.9 min on 4 vCPUs (AMD EPYC).", "The learned potential PET-MAD, relaxation, and quasi-harmonic phonons in supercells (12-atom unit cell): 2.6 min on 4 vCPUs (AMD EPYC)."]}}